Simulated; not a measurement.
{"series": "Guests at the Σ17 (530)[001] symmetric tilt boundary of W (bcc)", "what_changes": "the guest", "about": "These values are gathered from the members' own records, and the series may have further members that aren't given here. A pair of members is compared in the methods that have both. The methods disagree on it if two put it in opposite orders, each by more than any stated margin, and it's otherwise too close to tell if one is within that margin. Signs are counted likewise. A percentage is null where the mean size is within the margin. Agreement between methods doesn't show that they're right.", "quantities": [{"quantity": "segregation energy, in eV: the guest's lowest form at the boundary less its lowest in the bulk, so negative where it's bound", "methods_and_checks": ["r²SCAN relaxations, from a learned potential's search, with the other methods as single points on those structures, scaled to their own lattices. They're at 0 K, with one guest in a small periodic cell. In our tests on 14 cases in metals, twice the area moved the lowest segregation energy by 0.04 eV on average (6% of the mean size, and at most 0.20 eV), and the change in the work of separation by 0.05 eV on average (5% of the mean size, and at most 0.39 eV). Harder searches on other potentials found a form over 0.05 eV lower, in the bulk or at the boundary, in none of 40 random cases, and on the faces in 1 of 40. This sort missed its lab check, of segregation energies in metals. Differences between guests' enthalpies in one metal were off by 0.43 eV, or 139% of their measured size. The median of three of our higher-energy boundaries stood for a polycrystal. Ours is the lowest site's energy at 0 K, while a measurement is made hot, and averages over many sites."], "members": [{"member": "B", "r²SCAN": -3.97, "PBEsol": -3.86, "RPBE": -3.6}, {"member": "C", "r²SCAN": -2.83, "PBEsol": -2.73, "RPBE": -2.51}, {"member": "N", "r²SCAN": -2.59, "PBEsol": -2.49, "RPBE": -2.37}, {"member": "O", "r²SCAN": -2.97, "PBEsol": -2.82, "RPBE": -2.75}, {"member": "F", "r²SCAN": -3.1, "PBEsol": -2.83, "RPBE": -2.79}, {"member": "Si", "r²SCAN": -1.32, "PBEsol": -1.03, "RPBE": -1.17}, {"member": "Cl", "r²SCAN": -2.8, "PBEsol": -2.35, "RPBE": -2.41}], "agreement": {"margin": 0.05, "all methods": {"on_each_member's_sign": {"agree": 7, "disagree": 0}, "on_each_pair's_order": {"agree": 18, "disagree": 1, "too_close_to_tell": 2}}, "PBEsol against r²SCAN": {"on_each_member's_sign": {"agree": 7, "disagree": 0}, "on_each_pair's_order": {"agree": 18, "disagree": 1, "too_close_to_tell": 2}, "mean_difference": 0.21, "mean_absolute_difference_as_percent_of_the_mean_size": 7.5, "mean_absolute_difference_in_changes_between_members_as_percent_of_their_mean_size": 17.4}, "RPBE against r²SCAN": {"on_each_member's_sign": {"agree": 7, "disagree": 0}, "on_each_pair's_order": {"agree": 18, "disagree": 0, "too_close_to_tell": 3}, "mean_difference": 0.283, "mean_absolute_difference_as_percent_of_the_mean_size": 10.1, "mean_absolute_difference_in_changes_between_members_as_percent_of_their_mean_size": 12.3}}}, {"quantity": "change in the ideal work of separation, in eV for each guest, when the boundary is parted into two free faces, with the guest in its lowest form on or just under either face", "methods_and_checks": ["r²SCAN relaxations, from a learned potential's search, with the other methods as single points on those structures, scaled to their own lattices. They're at 0 K, with one guest in a small periodic cell. In our tests on 14 cases in metals, twice the area moved the lowest segregation energy by 0.04 eV on average (6% of the mean size, and at most 0.20 eV), and the change in the work of separation by 0.05 eV on average (5% of the mean size, and at most 0.39 eV). Harder searches on other potentials found a form over 0.05 eV lower, in the bulk or at the boundary, in none of 40 random cases, and on the faces in 1 of 40. This sort passed its lab check, of the sign of a guest's effect on cohesion in metals. Most of those measurements are loose, and the size of the change is unchecked."], "members": [{"member": "B", "r²SCAN": -0.05, "PBEsol": 0.03, "RPBE": -0.01}, {"member": "C", "r²SCAN": -0.66, "PBEsol": -0.57, "RPBE": -0.66}, {"member": "N", "r²SCAN": -1.28, "PBEsol": -1.15, "RPBE": -1.41}, {"member": "O", "r²SCAN": -2.88, "PBEsol": -2.72, "RPBE": -2.89}, {"member": "F", "note": "A form on the faces that relaxed about 0.1 eV lower isn't counted, since in it the guest and another defect lie apart.", "r²SCAN": -4.0, "PBEsol": -4.02, "RPBE": -4.17}, {"member": "Si", "r²SCAN": -1.67, "PBEsol": -1.65, "RPBE": -1.56}, {"member": "Cl", "r²SCAN": -5.1, "PBEsol": -4.71, "RPBE": -5.03}], "agreement": {"margin": 0.05, "all methods": {"on_each_member's_sign": {"agree": 6, "disagree": 0, "too_close_to_tell": 1}, "on_each_pair's_order": {"agree": 21, "disagree": 0}}, "PBEsol against r²SCAN": {"on_each_member's_sign": {"agree": 6, "disagree": 0, "too_close_to_tell": 1}, "on_each_pair's_order": {"agree": 21, "disagree": 0}, "mean_difference": 0.121, "mean_absolute_difference_as_percent_of_the_mean_size": 5.7, "mean_absolute_difference_in_changes_between_members_as_percent_of_their_mean_size": 6.7}, "RPBE against r²SCAN": {"on_each_member's_sign": {"agree": 6, "disagree": 0, "too_close_to_tell": 1}, "on_each_pair's_order": {"agree": 21, "disagree": 0}, "mean_difference": -0.0129, "mean_absolute_difference_as_percent_of_the_mean_size": 3.4, "mean_absolute_difference_in_changes_between_members_as_percent_of_their_mean_size": 5.5}}}]}